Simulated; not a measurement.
{"material": "Pm-3m PdCu₃(110) on Pnma GdAlO₃(100)", "family": "metals on semiconductors and insulators", "design": {"substrate": "GdAlO3", "film": "PdCu3", "fit": 1}, "method": "One abrupt interface between two stoichiometric slabs in vacuum, at 0 K, with the film strained to the substrate. Indices are on the axes of each space group's standard setting. Each crystal was relaxed beforehand in r²SCAN+rVV10 in VASP. The learned potential PET-MAD ranked its faces and endings, and with D3 chose the arrangement, and but for magnetic metals and some other magnets set the film's thinning and inner displacements and each slab's far face, which DFT holds as they are. r²SCAN+rVV10 in our DFT code (PAW, 480 eV, dipole correction) relaxed up to 6 Å on each side of the interface, and the same atoms of each slab alone, for up to three pairs of endings. The values are those of the pair with the highest work of separation less the cost of its two cuts, which is the potential's less what the bare slabs gain in DFT. Band edges are those of the unstrained bulk crystals in HSE06, plus any spin–orbit shift from r²SCAN in VASP, lined up by the atoms' potentials in each slab's middle, and followed to the interface along any field there.", "check_against_measurements": {"summary": "The barriers were compared with published measurements on 249 pairs, whatever face was measured and with a pair's two barriers related by its measured gap, and were 0.45 eV off for electrons and 0.53 for holes (root mean square), with the largest misses on wide gaps. Their differences between two substrates under one metal beat predicting none, though for electrons only narrowly without the gaps of over 5 eV, but those between two metals on one substrate didn't: they were 0.44 eV off against 0.38, though 70% of those measured at 0.2 eV or more had the right sign. The works were compared with those of 62 pairs, mostly from liquid drops on ceramics or glass and then raised by 28% (the median by which the solid metals' calculated surface energies exceed their liquids' measured surface tensions), and were 0.76 J/m² too high on average, most of all on nitrides, SiC and diamond, and their differences were worse than predicting none (1.04 against 0.54 J/m²). The dipole is unchecked. Where two metals' barriers were calculated to differ by 0.65 eV or more, the measured difference was typically a third of that, so a ranking of metals is the calculation's, and may not hold in real contacts. The 25 electron barriers that were calculated at 0.6 eV or less, with 1.5 eV or more for holes, were 0.5 eV too low on average. About a fifth of the library was added after this comparison: most of its magnets, ordered alloys and semimetals, every crystal of over 24 atoms, and those with Pr, Nd or a noble gas. Eleven electron barriers with those metals, seven of them Cr's, were then 0.77 eV off, or 0.43 without Cr on BN, which was 2.2 eV too low. Three more were stopped unfinished.", "properties": {"electron barrier": {"bar": "missed, with an error in a change of substrate of 0.63 eV, against a bar of 0.40 and 1.31 for predicting no change", "least_change_taken_as_resolved": "0.65 eV"}, "hole barrier": {"bar": "missed, with an error in a change of substrate of 0.80 eV, against a bar of 0.40 and 1.71 for predicting no change", "least_change_taken_as_resolved": "0.8 eV"}}, "failed": {"a barrier's change between two metals on one substrate": "an error of 0.44 eV, against a bar of 0.40 and 0.38 for predicting no change", "work of separation": "an error in a change of 1.04 J/m², against a bar of 0.45 and 0.54 for predicting no change"}}, "known_limit": "Against measurements of liquid metals on crystals with a gap, this method's works of separation did worse than predicting no change. They are those of ideal, clean faces, and can be many times the measured ones, above all on diamond, SiC and nitrides. Where our DFT code holds a lanthanide's 4f shell in the core, it uses pslibrary's PAW files with an added f projector. That projector was set by agreement with VASP, so a repeat in VASP isn't wholly independent.", "warnings": ["The 4f electrons of Gd are held in the core, as for a trivalent atom, by pslibrary's PAW files with an added f projector that was set by agreement with VASP.", "Nothing tests how far the two crystals would react in time, or whether this interface could be grown. Other faces, endings or oxygen contents can give very different values."], "substrate": {"formula": "GdAlO3", "space_group": "Pnma", "lattice_lengths_A": [5.278, 7.403, 5.214], "face": "(100)", "cells_in_the_ending": 1, "outer_planes_before_relaxing": "O₂, GdAl₂O₂ at 1.1 Å, Gd at 1.3 Å, O₂ at 2.3 Å", "on_the_relaxed_bare_face": "each element's outermost atom lies at a depth of 0.0 Å for O, 0.7 Å for Gd and 1.0 Å for Al", "hse06_gap_eV": 6.84, "r2scan_rvv10_gap_without_spin_orbit_coupling_eV": 5.81, "spin_orbit_coupling_included": true, "bare_ionisation_energy_eV": 7.83, "bare_electron_affinity_eV": 0.99}, "film": {"formula": "PdCu3", "space_group": "Pm-3m", "lattice_lengths_A": [3.665, 3.665, 3.665], "face": "(110)", "cells_in_the_ending": 1, "outer_planes_before_relaxing": "PdCu, Cu₂ at 1.3 Å, PdCu at 2.6 Å", "on_the_relaxed_bare_face": "each element's outermost atom lies at a depth of 0.0 Å for Pd and 0.1 Å for Cu", "note": "The lattice lengths are the unstrained crystal's, and the bare levels the strained film's.", "bare_work_function_eV": 4.45}, "fit": "2 cells of PdCu₃(110) on 1 of GdAlO₃(100), with [1-10] along [001], in 38.6 Å² and 110 atoms; the film is strained by +1.0% and +0.6% in the plane and −0.4% along its normal", "values": {"electron_barrier_eV": 3.44, "hole_barrier_eV": 3.4, "work_of_separation_J_per_m2": 1.76, "shortest_distance_across_A": 1.88, "interface_dipole_eV": 0.01}, "standard_errors": {}, "definitions": {"electron_barrier_eV": "The substrate's conduction edge less the Fermi level.", "hole_barrier_eV": "The Fermi level less the substrate's valence edge.", "work_of_separation_J_per_m2": "The energy to part the interface into two relaxed slabs, with the film still strained.", "shortest_distance_across_A": "The shortest distance between an atom of the substrate and one of the film.", "interface_dipole_eV": "How far joining raises the film's levels against the substrate's, from where a common vacuum level puts them."}, "search": ["the learned potential PET-MAD, with D3's dispersion, relaxed 32 placings of 2 pairs of endings, and has a work of separation of 1.84 J/m² for this one", "GdAlO₃ ends, before relaxing and in one cell of its face, in O₂, GdAl₂O₂ at 1.1 Å, Gd at 1.3 Å, O₂ at 2.3 Å", "PdCu₃ ends, before relaxing and in one cell of its face, in PdCu, Cu₂ at 1.3 Å, PdCu at 2.6 Å", "the potential has no spin, and was given Y in place of Gd"], "other_endings": ["in the same DFT with PdCu₃ ending in Cu₂, PdCu at 1.3 Å, Cu₂ at 2.6 Å, which ranks 0.24 J/m² behind: electron barrier 3.07 eV, hole barrier 3.76 eV, dipole +0.59 eV and work of separation 1.51 J/m², with a bare work function of 4.66 eV for PdCu₃ and Cu–O nearest across (its joined cell's furthest atom, of Gd, moved 0.25 Å)"], "bonding": "shortest distance across 1.88 Å (Cu–O, the film's atom first); contacts within 1.17 times their covalent radii and 0.7 Å of both atoms' shortest: Cu–O 5.2 per nm² at 1.88 Å, Pd–Al 5.2 per nm² at 2.97 Å, Pd–Gd 5.2 per nm² at 3.26–3.27 Å, Cu–Gd 2.6 per nm² at 3.47 Å", "structure": {"cell_A": [[5.214, 0.0, 0.0], [0.0, 7.403, 0.0], [0.0, 0.0, 44.8]], "symbols": "O O Gd O Al Al O Gd O O O O Gd O Al Al O Gd O O O O Gd O Al Al O Gd O O O O Gd O Al Al O Gd O O O O Gd O Al Al O Gd O O O O Gd O Al Al O Gd O O O O Gd O Al Al O Gd O O Cu Cu Pd Cu Cu Cu Pd Cu Cu Cu Pd Cu Cu Cu Pd Cu Cu Cu Pd Cu Cu Cu Pd Cu Cu Cu Pd Cu Cu Cu Pd Cu Cu Cu Pd Cu Cu Cu Pd Cu", "substrate_atoms": 70, "positions_from_the_learned_potential_A": [[3.56, 3.58, 7.03], [3.56, 0.12, 7.03], [2.77, 5.55, 7.71], [0.44, 1.85, 7.76], [5.09, 0.09, 8.03], [5.09, 3.61, 8.03], [4.98, 5.55, 7.99], [2.64, 1.85, 8.09], [1.51, 4.0, 8.97], [1.51, 7.11, 8.97], [4.16, 3.39, 9.57], [4.16, 0.31, 9.58], [0.11, 5.55, 10.31], [2.17, 1.85, 10.47], [2.6, 0.01, 10.57], [2.6, 3.69, 10.57], [3.03, 5.55, 10.65], [5.17, 1.85, 10.87], [1.1, 4.01, 11.68], [1.1, 7.09, 11.68], [3.68, 3.39, 12.13], [3.68, 0.32, 12.14], [2.56, 5.55, 13.0], [0.4, 1.85, 13.13], [0.0, 0.0, 13.22], [0.0, 3.7, 13.22], [4.82, 5.55, 13.3], [2.66, 1.85, 13.43], [1.49, 4.0, 14.35], [1.49, 7.1, 14.35], [4.1, 3.4, 14.73], [4.1, 0.3, 14.73], [0.05, 5.55, 15.64], [2.21, 1.85, 15.77], [2.61, 0.0, 15.86], [2.61, 3.7, 15.86], [3.0, 5.55, 15.94], [5.16, 1.85, 16.07], [1.12, 4.0, 16.99], [1.12, 7.1, 16.99], [3.73, 3.4, 17.36], [3.73, 0.3, 17.36], [2.56, 5.55, 18.28], [0.4, 1.85, 18.41], [0.0, 0.0, 18.49], [0.0, 3.7, 18.49], [4.82, 5.55, 18.58], [2.66, 1.85, 18.71], [1.53, 4.03, 19.59], [1.53, 7.08, 19.58], [4.12, 3.4, 20.05], [4.12, 0.31, 20.05], [0.05, 5.55, 20.84], [2.18, 1.85, 21.0], [2.6, 0.01, 21.14], [2.6, 3.69, 21.14], [3.04, 5.55, 21.26], [5.14, 1.85, 21.4], [1.04, 4.01, 22.15], [1.04, 7.1, 22.15], [3.67, 3.37, 22.76], [3.67, 0.33, 22.76], [2.6, 5.55, 23.54], [0.34, 1.85, 23.69], [0.07, 7.35, 23.69], [0.07, 3.76, 23.69], [4.78, 5.55, 23.87], [2.58, 1.85, 24.19], [1.62, 3.89, 24.66], [1.62, 7.22, 24.66], [2.81, 1.84, 37.77], [0.31, 1.84, 37.77], [4.17, 7.4, 36.69], [1.56, 7.4, 36.67], [0.25, 1.84, 35.33], [2.87, 1.84, 35.33], [1.56, 7.4, 34.07], [4.17, 7.4, 34.09], [2.86, 1.84, 32.81], [0.25, 1.84, 32.81], [4.17, 7.4, 31.52], [1.56, 7.4, 31.52], [0.26, 1.84, 30.26], [2.86, 1.84, 30.25], [1.56, 0.0, 28.98], [4.17, 0.01, 28.97], [2.86, 1.84, 27.63], [0.24, 1.84, 27.67], [4.15, 0.01, 26.39], [1.54, 7.33, 26.53], [2.81, 5.54, 37.77], [0.31, 5.54, 37.77], [4.17, 3.69, 36.69], [1.56, 3.69, 36.67], [0.25, 5.55, 35.33], [2.87, 5.55, 35.33], [1.56, 3.69, 34.07], [4.17, 3.69, 34.09], [2.86, 5.55, 32.81], [0.25, 5.55, 32.81], [4.17, 3.7, 31.52], [1.56, 3.7, 31.52], [0.26, 5.54, 30.26], [2.86, 5.55, 30.26], [1.56, 3.68, 28.98], [4.17, 3.67, 28.96], [2.9, 5.54, 27.71], [0.21, 5.54, 27.74], [4.15, 3.67, 26.39], [1.53, 3.76, 26.53]], "relaxed_positions_A": [[3.56, 3.58, 7.03], [3.56, 0.12, 7.03], [2.77, 5.55, 7.71], [0.44, 1.85, 7.76], [5.09, 0.09, 8.03], [5.09, 3.61, 8.03], [4.98, 5.55, 7.99], [2.64, 1.85, 8.09], [1.51, 4.0, 8.97], [1.51, 7.11, 8.97], [4.16, 3.39, 9.57], [4.16, 0.31, 9.58], [0.11, 5.55, 10.31], [2.17, 1.85, 10.47], [2.6, 0.01, 10.57], [2.6, 3.69, 10.57], [3.03, 5.55, 10.65], [5.17, 1.85, 10.87], [1.1, 4.01, 11.68], [1.1, 7.09, 11.68], [3.68, 3.39, 12.13], [3.68, 0.32, 12.14], [2.56, 5.55, 13.0], [0.4, 1.85, 13.13], [0.0, 0.0, 13.22], [0.0, 3.7, 13.22], [4.82, 5.55, 13.3], [2.66, 1.85, 13.43], [1.49, 4.0, 14.35], [1.49, 7.1, 14.35], [4.1, 3.4, 14.73], [4.1, 0.3, 14.73], [0.05, 5.55, 15.64], [2.21, 1.85, 15.77], [2.61, 0.0, 15.86], [2.61, 3.7, 15.86], [3.0, 5.55, 15.94], [5.16, 1.85, 16.07], [1.12, 4.0, 16.99], [1.12, 7.1, 16.99], [3.73, 3.4, 17.36], [3.73, 0.3, 17.36], [2.56, 5.55, 18.28], [0.4, 1.85, 18.41], [0.0, 0.0, 18.49], [0.0, 3.7, 18.49], [4.82, 5.55, 18.58], [2.66, 1.85, 18.71], [1.51, 4.0, 19.6], [1.51, 7.1, 19.6], [4.11, 3.41, 20.04], [4.11, 0.29, 20.04], [0.04, 5.55, 20.87], [2.22, 1.85, 21.04], [2.6, 0.01, 21.15], [2.6, 3.69, 21.15], [3.0, 5.55, 21.24], [5.15, 1.85, 21.4], [1.07, 3.99, 22.18], [1.07, 7.12, 22.18], [3.69, 3.39, 22.77], [3.69, 0.31, 22.77], [2.59, 5.55, 23.57], [0.31, 1.85, 23.73], [0.08, 7.35, 23.7], [0.08, 3.76, 23.7], [4.82, 5.55, 23.85], [2.6, 1.85, 24.24], [1.6, 3.87, 24.71], [1.6, 7.23, 24.71], [2.8, 1.84, 37.84], [0.31, 1.84, 37.84], [4.16, 7.4, 36.76], [1.55, 7.4, 36.74], [0.24, 1.85, 35.4], [2.86, 1.85, 35.4], [1.55, 7.4, 34.14], [4.16, 7.4, 34.16], [2.85, 1.85, 32.88], [0.25, 1.85, 32.88], [4.16, 7.4, 31.59], [1.55, 7.4, 31.59], [0.25, 1.85, 30.32], [2.86, 1.85, 30.31], [1.55, 0.0, 29.04], [4.15, 0.02, 29.03], [2.85, 1.85, 27.7], [0.23, 1.85, 27.73], [4.15, 0.01, 26.44], [1.54, 7.32, 26.59], [2.8, 5.55, 37.84], [0.31, 5.55, 37.84], [4.16, 3.7, 36.76], [1.55, 3.7, 36.74], [0.24, 5.55, 35.4], [2.86, 5.55, 35.4], [1.55, 3.7, 34.14], [4.16, 3.7, 34.16], [2.85, 5.55, 32.88], [0.25, 5.55, 32.88], [4.16, 3.7, 31.59], [1.55, 3.7, 31.59], [0.25, 5.55, 30.32], [2.85, 5.55, 30.32], [1.55, 3.69, 29.04], [4.15, 3.68, 29.03], [2.89, 5.55, 27.79], [0.2, 5.55, 27.8], [4.15, 3.69, 26.44], [1.53, 3.78, 26.59]], "largest_force_eV_per_A": 0.054}, "run_times": ["structure search with the learned potential PET-MAD and D3 (110 atoms): 344 s on 16 vCPUs (AMD EPYC).", "r²SCAN+rVV10 potentials and edges of a bulk crystal in our DFT code (20 atoms): 5 s on 16 vCPUs (AMD EPYC).", "HSE06 band edges of a bulk crystal in our DFT code (20 atoms): 28 s on 16 vCPUs (AMD EPYC).", "r²SCAN+rVV10 relaxation of a slab in our DFT code, 3 runs (70 to 110 atoms): 136 to 1,193 s each on 16 vCPUs (AMD EPYC).", "r²SCAN+rVV10 single point of a slab in our DFT code, 3 runs (70 to 110 atoms): 52 to 861 s each on 16 vCPUs (AMD EPYC).", "r²SCAN+rVV10 relaxation of a slab in our DFT code, 2 runs (40 atoms): 21 to 47 s each on 16 vCPUs (AMD EPYC).", "r²SCAN+rVV10 single point of a slab in our DFT code, 2 runs (40 atoms): 26 to 45 s each on 16 vCPUs (AMD EPYC)."]}